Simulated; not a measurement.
{"formula": "ScNb3(PO4)6", "space_group": "R3", "property": "elastic stiffness", "method": {"name": "r²SCAN, from the stresses under strains of about 1% with the atoms relaxed, at 0 K", "program": "dft", "known_error": "In our tests of r²SCAN on semiconductors and insulators without moments, the bulk modulus was typically 6% from the measured one (167 crystals), and the shear modulus 4%, mostly too high (57)."}, "notes": ["The constants are the independent ones, in Voigt's notation, with x along a and y in the plane of a and b.", "The first three moduli are a polycrystal's, as Hill's means of Reuss's and Voigt's bounds, and they give the sound speeds and the Debye temperature. The hydrostatic bulk modulus is a single crystal's, in the limit of zero pressure. The minimum conductivity is Cahill's estimate of what vibrations alone would carry in the same solid fully disordered, at high temperature, and isn't the crystal's.", "An elastically stable crystal can still have unstable vibrations.", "The remaining notes are on the crystal's structure and ground state.", "In a wide-gap oxide of Ti, V, Nb, Ta, Mo or W, the gap in r²SCAN is typically 0 to 15% below the measured edge of absorption, by our tests."], "structure": {"cell": {"a": 8.711, "c": 22.329}, "sites": [["Sc", "3a", 0, 0, 0.001], ["Nb", "3a", 0, 0, 0.2197], ["Nb", "3a", 0, 0, 0.5017], ["Nb", "3a", 0, 0, 0.7189], ["P", "9b", 0.0516, 0.3858, 0.7764], ["P", "9b", 0.0561, 0.6724, 0.2777], ["O", "9b", 0.0254, 0.8317, 0.2695], ["O", "9b", 0.0503, 0.2128, 0.0566], ["O", "9b", 0.0478, 0.2071, 0.7667], ["O", "9b", 0.1462, 0.4761, 0.1217], ["O", "9b", 0.1539, 0.668, 0.2211], ["O", "9b", 0.161, 0.4708, 0.8335], ["O", "9b", 0.1642, 0.7167, 0.6179], ["O", "9b", 0.1806, 0.7161, 0.3321]], "relaxed_in": "r²SCAN", "starting_structure": "a guess, made by putting other elements into another crystal's structure, and relaxing or resizing it with learned potentials"}, "values": {"bulk_modulus_GPa": 66.5, "shear_modulus_GPa": 41.0, "young_modulus_GPa": 102, "poisson_ratio": 0.24, "elastically_stable": true, "elastic_constants_GPa": {"C11": 149, "C12": 42.3, "C13": 50.0, "C33": 64.9, "C44": 51.6, "C14": -12.0, "C15": 0.1}, "density_g_per_cm3": 3.03, "hydrostatic_bulk_modulus_GPa": 61.2, "bulk_modulus_bounds_GPa": [61.2, 71.9], "shear_modulus_bounds_GPa": [36.0, 46.0], "universal_anisotropy_index": 1.6, "bulk_over_shear_modulus": 1.62, "young_moduli_along_x_y_z_GPa": [107, 107, 38.7], "linear_compressibilities_along_x_y_z_per_TPa": [2.01, 2.01, 12.3], "longitudinal_sound_speed_km_per_s": 6.32, "transverse_sound_speed_km_per_s": 3.68, "mean_sound_speed_km_per_s": 4.08, "debye_temperature_K": 499, "minimum_lattice_thermal_conductivity_W_per_m_K": 1.3}, "ground_state": {"method": "r²SCAN", "program": "dft", "energy_above_hull_meV_per_atom": 0, "magnetic_order": "none"}, "run_times": {"this_property": ["r²SCAN relaxation in a fixed cell for the elastic constants, 5 runs (34 atoms, 50 k-points): from 23 s (4 steps) to 82 s (7 steps) on 16 vCPUs (AMD EPYC), summing to 5.6 min."]}}